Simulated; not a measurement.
{"material": "Cmcm CaTi₂O₄(001) on Pmc2₁ InGaN₂(010) [wurtzite (10-10)]", "family": "metals on semiconductors and insulators", "design": {"substrate": "InGaN2", "film": "CaTi2O4", "fit": 1}, "method": "One abrupt interface between two stoichiometric slabs in vacuum, at 0 K, with the film strained to the substrate. Indices are on the axes of each space group's standard setting. Each crystal was relaxed beforehand in r²SCAN+rVV10 in VASP. The learned potential PET-MAD ranked its faces and endings, and with D3 chose the arrangement, and but for magnetic metals and some other magnets set the film's thinning and inner displacements and each slab's far face, which DFT holds as they are. r²SCAN+rVV10 in our DFT code (PAW, 480 eV, dipole correction) relaxed up to 6 Å on each side of the interface, and the same atoms of each slab alone, for up to three pairs of endings. The values are those of the pair with the highest work of separation less the cost of its two cuts, which is the potential's less what the bare slabs gain in DFT. Band edges are those of the unstrained bulk crystals in HSE06, plus any spin–orbit shift from r²SCAN in VASP, lined up by the atoms' potentials in each slab's middle, and followed to the interface along any field there.", "check_against_measurements": {"summary": "The barriers were compared with published measurements on 249 pairs, whatever face was measured and with a pair's two barriers related by its measured gap, and were 0.45 eV off for electrons and 0.53 for holes (root mean square), with the largest misses on wide gaps. Their differences between two substrates under one metal beat predicting none, though for electrons only narrowly without the gaps of over 5 eV, but those between two metals on one substrate didn't: they were 0.44 eV off against 0.38, though 70% of those measured at 0.2 eV or more had the right sign. The works were compared with those of 62 pairs, mostly from liquid drops on ceramics or glass and then raised by 28% (the median by which the solid metals' calculated surface energies exceed their liquids' measured surface tensions), and were 0.76 J/m² too high on average, most of all on nitrides, SiC and diamond, and their differences were worse than predicting none (1.04 against 0.54 J/m²). The dipole is unchecked. Where two metals' barriers were calculated to differ by 0.65 eV or more, the measured difference was typically a third of that, so a ranking of metals is the calculation's, and may not hold in real contacts. The 25 electron barriers that were calculated at 0.6 eV or less, with 1.5 eV or more for holes, were 0.5 eV too low on average. About a fifth of the library was added after this comparison: most of its magnets, ordered alloys and semimetals, every crystal of over 24 atoms, and those with Pr, Nd or a noble gas. Eleven electron barriers with those metals, seven of them Cr's, were then 0.77 eV off, or 0.43 without Cr on BN, which was 2.2 eV too low. Three more were stopped unfinished.", "properties": {"electron barrier": {"bar": "missed, with an error in a change of substrate of 0.63 eV, against a bar of 0.40 and 1.31 for predicting no change", "least_change_taken_as_resolved": "0.65 eV"}, "hole barrier": {"bar": "missed, with an error in a change of substrate of 0.80 eV, against a bar of 0.40 and 1.71 for predicting no change", "least_change_taken_as_resolved": "0.8 eV"}}, "failed": {"a barrier's change between two metals on one substrate": "an error of 0.44 eV, against a bar of 0.40 and 0.38 for predicting no change", "work of separation": "an error in a change of 1.04 J/m², against a bar of 0.45 and 0.54 for predicting no change"}}, "known_limit": "Against measurements of liquid metals on crystals with a gap, this method's works of separation did worse than predicting no change. They are those of ideal, clean faces, and can be many times the measured ones, above all on diamond, SiC and nitrides.", "warnings": ["Under this face, InGaN₂'s ordered cell has planes with unlike shares of In and Ga, where a random alloy's are alike. So its bare levels and the values belong to this ordering and ending, and needn't be the alloy's.", "InGaN₂ is a small ordered cell, which stands for a crystal whose mixed atoms are usually disordered. Its gap and band edges may differ from a random one's by a few tenths of an eV.", "Nothing tests how far the two crystals would react in time, or whether this interface could be grown. Other faces, endings or oxygen contents can give very different values."], "caution": "Some of these results are doubtful; see the notes after them.", "substrate": {"formula": "InGaN2", "space_group": "Pmc2_1", "lattice_lengths_A": [3.341, 5.848, 5.45], "face": "(010)", "cells_in_the_ending": 1, "outer_planes_before_relaxing": "InN, GaN at 1.0 Å, GaN at 2.8 Å", "on_the_relaxed_bare_face": "each element's outermost atom lies at a depth of 0.0 Å for N, 0.2 Å for In and 0.8 Å for Ga", "hse06_gap_eV": 1.59, "r2scan_rvv10_gap_without_spin_orbit_coupling_eV": 0.82, "spin_orbit_coupling_included": true, "bare_ionisation_energy_eV": 5.82, "bare_electron_affinity_eV": 4.23}, "film": {"formula": "CaTi2O4", "space_group": "Cmcm", "lattice_lengths_A": [3.07, 9.7, 10.027], "face": "(001)", "cells_in_the_ending": 1, "outer_planes_before_relaxing": "O, Ti at 0.4 Å, O at 1.1 Å, Ti at 1.7 Å", "on_the_relaxed_bare_face": "each element's outermost atom lies at a depth of 0.0 Å for O, 0.6 Å for Ti and 3.6 Å for Ca", "note": "The lattice lengths are the unstrained crystal's, and the bare levels the strained film's.", "bare_work_function_eV": 2.89}, "fit": "5 cells of CaTi₂O₄(001) on 4 of InGaN₂(010), with [3-10] along [100], in 72.8 Å² and 233 atoms; the film is strained by +1.6% and −3.7% in the plane and +0.9% along its normal", "values": {"electron_barrier_eV": -0.19, "hole_barrier_eV": 1.79, "work_of_separation_J_per_m2": 2.03, "shortest_distance_across_A": 1.8, "interface_dipole_eV": -1.15}, "standard_errors": {"work_of_separation_J_per_m2": 0.02, "electron_barrier_eV": 0.23, "hole_barrier_eV": 0.23, "interface_dipole_eV": 0.2, "shortest_distance_across_A": 0.25}, "definitions": {"electron_barrier_eV": "The substrate's conduction edge less the Fermi level.", "hole_barrier_eV": "The Fermi level less the substrate's valence edge.", "work_of_separation_J_per_m2": "The energy to part the interface into two relaxed slabs, with the film still strained.", "shortest_distance_across_A": "The shortest distance between an atom of the substrate and one of the film.", "interface_dipole_eV": "How far joining raises the film's levels against the substrate's, from where a common vacuum level puts them.", "standard_errors": "Rough allowances for tied endings, a field in a slab, charge in r²SCAN's bands or a semimetal's gap on the k-mesh. They aren't statistical, and leave out the method's own error."}, "search": ["the learned potential PET-MAD, with D3's dispersion, relaxed 64 placings of 4 pairs of endings, and has a work of separation of 1.94 J/m² for this one", "InGaN₂ ends, before relaxing and in one cell of its face, in InN, GaN at 1.0 Å, GaN at 2.8 Å", "CaTi₂O₄ ends, before relaxing and in one cell of its face, in O, Ti at 0.4 Å, O at 1.1 Å, Ti at 1.7 Å", "InGaN₂'s indices are on its ordered cell's axes, and its (010) is the (10-10) face of its parent wurtzite"], "other_endings": ["in the same DFT with CaTi₂O₄ ending in CaO, O at 1.4 Å, Ti at 1.9 Å, O at 2.5 Å, which ranks 0.07 J/m² behind: electron barrier 0.04 eV, hole barrier 1.56 eV, dipole −1.24 eV and work of separation 1.99 J/m², with a bare work function of 3.03 eV for CaTi₂O₄ and Ca–N nearest across (its joined cell's furthest atom, of Ca, moved 2.37 Å; less sure, for charge in r²SCAN's own bands, a rearranged joined cell and a rearranged bare slab)", "in the same DFT with InGaN₂ ending in GaN, InN at 1.0 Å and CaTi₂O₄ ending in CaO, O at 1.4 Å, Ti at 1.9 Å, O at 2.5 Å, which ranks 0.59 J/m² behind: electron barrier −0.73 eV, hole barrier 2.32 eV, dipole −1.21 eV and work of separation 1.52 J/m², with a bare ionisation energy of 6.56 eV for InGaN₂, a bare work function of 3.03 eV for CaTi₂O₄ and O–Ga nearest across (its joined cell's furthest atom, of Ca, moved 1.07 Å; less sure, for charge in r²SCAN's own bands, a negative barrier and a rearranged bare slab)", "another pair of endings ties with the first, in this ranking or in the potential's alone, so its values could have come first"], "bonding": "shortest distance across 1.80 Å (Ti–N, the film's atom first); contacts within 1.17 times their covalent radii and 0.7 Å of both atoms' shortest: Ti–N 4.1 per nm² at 1.80–2.03 Å, O–In 2.7 per nm² at 2.16–2.23 Å, Ti–In 2.7 per nm² at 2.86 Å", "structure": {"cell_A": [[-6.682, 0.0, 0.0], [-3.341, -10.899, 0.0], [0.0, 0.0, 50.4]], "symbols": "In N Ga N N Ga N In In N Ga N N Ga N In In N Ga N N Ga N In In N Ga N N Ga N In In N Ga N N Ga N In In N Ga N N Ga N In In N Ga N N Ga N In In N Ga N N Ga N In In N Ga N N Ga N In In N Ga N N Ga N In In N Ga N N Ga N In In N Ga N N Ga N In In N Ga N N Ga N In In N Ga N N Ga N In In N Ga N N Ga N In In N Ga N N Ga N In Ca O O Ti O Ti O Ca O O Ti O Ti O Ca O O Ti O Ti O Ca O O Ti O Ti O Ca O O Ti O Ti O Ca O O Ti O Ti O Ca O O Ti O Ti O Ca O O Ti O Ti O Ca O O Ti O Ti O Ca O O Ti O Ti O Ca O O Ti O Ti O Ca O O Ti O Ti O Ca O O Ti O Ti O Ca O O Ti O Ti O Ca O O Ti O Ti O", "substrate_atoms": 128, "positions_from_the_learned_potential_A": [[-6.68, -0.2, 7.01], [-6.68, -2.23, 6.78], [-5.01, -2.74, 7.62], [-5.01, -4.67, 7.82], [-5.01, -1.95, 9.47], [-5.01, -0.02, 9.65], [-6.68, -4.88, 10.5], [-6.68, -2.71, 10.54], [-6.68, -0.0, 12.58], [-6.68, -2.17, 12.65], [-5.01, -2.73, 13.55], [-5.01, -4.68, 13.65], [-5.01, -1.95, 15.33], [-5.01, -0.01, 15.43], [-6.68, -4.9, 16.34], [-6.68, -2.73, 16.4], [-6.68, -0.0, 18.43], [-6.68, -2.17, 18.49], [-5.01, -2.73, 19.4], [-5.01, -4.68, 19.5], [-5.01, -1.95, 21.18], [-5.01, -0.01, 21.28], [-6.68, -4.9, 22.19], [-6.68, -2.73, 22.25], [-6.66, -0.0, 24.27], [-6.65, -2.19, 24.36], [-4.97, -2.73, 25.26], [-5.0, -4.68, 25.41], [-4.79, -1.88, 26.97], [-8.2, -10.83, 27.05], [-6.76, -4.94, 27.98], [-6.5, -1.97, 28.19], [-3.34, -0.2, 7.01], [-3.34, -2.23, 6.78], [-1.67, -2.74, 7.62], [-1.67, -4.67, 7.82], [-1.67, -1.95, 9.47], [-1.67, -0.02, 9.65], [-3.34, -4.88, 10.5], [-3.34, -2.71, 10.54], [-3.34, -0.0, 12.58], [-3.34, -2.17, 12.65], [-1.67, -2.73, 13.55], [-1.67, -4.68, 13.65], [-1.67, -1.95, 15.33], [-1.67, -0.01, 15.43], [-3.34, -4.9, 16.34], [-3.34, -2.73, 16.4], [-3.34, -0.0, 18.43], [-3.34, -2.17, 18.49], [-1.67, -2.73, 19.4], [-1.67, -4.68, 19.5], [-1.67, -1.95, 21.18], [-1.67, -0.01, 21.28], [-3.34, -4.9, 22.19], [-3.34, -2.73, 22.25], [-3.33, -0.04, 24.22], [-3.31, -2.2, 24.33], [-1.65, -2.75, 25.26], [-1.72, -4.69, 25.4], [-1.65, -1.96, 27.01], [-1.68, -0.02, 27.02], [-3.44, -5.01, 28.35], [-3.24, -2.77, 28.16], [-6.68, -5.65, 7.01], [-6.68, -7.68, 6.78], [-5.01, -8.19, 7.62], [-5.01, -10.12, 7.82], [-5.01, -7.4, 9.47], [-5.01, -5.47, 9.65], [-6.68, -10.33, 10.5], [-6.68, -8.16, 10.54], [-6.68, -5.45, 12.58], [-6.68, -7.62, 12.65], [-5.01, -8.18, 13.55], [-5.01, -10.13, 13.65], [-5.01, -7.4, 15.33], [-5.01, -5.46, 15.43], [-6.68, -10.35, 16.34], [-6.68, -8.18, 16.4], [-6.68, -5.45, 18.43], [-6.68, -7.62, 18.49], [-5.01, -8.18, 19.4], [-5.01, -10.13, 19.5], [-5.01, -7.4, 21.18], [-5.01, -5.46, 21.28], [-6.68, -10.35, 22.19], [-6.68, -8.18, 22.25], [-6.7, -5.41, 24.29], [-6.7, -7.57, 24.33], [-5.06, -8.17, 25.22], [-5.03, -10.11, 25.28], [-5.08, -7.44, 27.04], [-5.04, -5.5, 27.14], [-6.56, -10.34, 28.11], [-6.75, -7.94, 28.29], [-3.34, -5.65, 7.01], [-3.34, -7.68, 6.78], [-8.35, -8.19, 7.62], [-8.35, -10.12, 7.82], [-8.35, -7.4, 9.47], [-8.35, -5.47, 9.65], [-3.34, -10.33, 10.5], [-3.34, -8.16, 10.54], [-3.34, -5.45, 12.58], [-3.34, -7.62, 12.65], [-8.35, -8.18, 13.55], [-8.35, -10.13, 13.65], [-8.35, -7.4, 15.33], [-8.35, -5.46, 15.43], [-3.34, -10.35, 16.34], [-3.34, -8.18, 16.4], [-3.34, -5.45, 18.43], [-3.34, -7.62, 18.49], [-8.35, -8.18, 19.4], [-8.35, -10.13, 19.5], [-8.35, -7.4, 21.18], [-8.35, -5.46, 21.28], [-3.34, -10.35, 22.19], [-3.34, -8.18, 22.25], [-3.36, -5.45, 24.26], [-3.37, -7.62, 24.34], [-8.36, -8.15, 25.2], [-8.3, -10.09, 25.29], [-8.43, -7.41, 27.0], [-1.76, -5.49, 27.15], [-3.3, -10.54, 27.84], [-3.4, -8.44, 27.91], [-2.56, -6.98, 43.62], [-5.06, -9.19, 43.58], [-4.46, -6.68, 42.33], [-4.52, -8.73, 41.9], [-3.76, -4.08, 41.16], [-3.68, -6.01, 40.51], [-3.72, -8.03, 40.12], [-5.56, -7.68, 38.69], [-3.22, -5.59, 38.69], [-3.73, -8.04, 37.24], [-3.68, -6.01, 36.83], [-3.77, -4.08, 36.16], [-4.52, -8.7, 35.49], [-4.46, -6.66, 35.08], [-2.64, -7.02, 33.66], [-4.96, -9.12, 33.67], [-4.47, -6.78, 32.27], [-4.53, -8.66, 31.77], [-3.77, -4.13, 31.32], [-3.65, -5.78, 30.17], [-3.54, -7.82, 30.01], [-1.89, -0.44, 43.62], [-4.39, -2.65, 43.58], [-3.79, -0.14, 42.33], [-3.85, -2.19, 41.9], [-6.43, -8.44, 41.16], [-6.36, -10.37, 40.51], [-3.06, -1.49, 40.12], [-4.89, -1.14, 38.69], [-5.89, -9.95, 38.69], [-3.07, -1.5, 37.24], [-6.35, -10.37, 36.83], [-6.44, -8.44, 36.16], [-3.85, -2.16, 35.49], [-3.79, -0.12, 35.08], [-1.98, -0.48, 33.61], [-4.31, -2.58, 33.67], [-3.85, -0.25, 32.21], [-3.98, -2.13, 31.77], [-6.45, -8.58, 31.36], [-6.57, -10.38, 30.0], [-3.07, -1.53, 30.03], [-4.56, -4.8, 43.62], [-7.06, -7.01, 43.58], [-6.46, -4.5, 42.33], [-6.53, -6.55, 41.9], [-5.76, -1.9, 41.16], [-5.69, -3.83, 40.51], [-5.73, -5.85, 40.12], [-7.57, -5.5, 38.69], [-5.23, -3.41, 38.69], [-5.74, -5.86, 37.24], [-5.68, -3.83, 36.83], [-5.77, -1.9, 36.16], [-6.52, -6.52, 35.49], [-6.47, -4.48, 35.08], [-4.67, -4.86, 33.48], [-6.98, -6.94, 33.67], [-6.61, -4.55, 32.18], [-6.47, -6.56, 31.79], [-5.87, -1.96, 31.37], [-6.44, -4.31, 29.62], [-5.53, -5.94, 30.16], [-7.23, -9.16, 43.62], [-6.4, -0.47, 43.58], [-9.13, -8.86, 42.33], [-5.86, -0.01, 41.9], [-8.43, -6.26, 41.16], [-8.36, -8.19, 40.51], [-8.4, -10.21, 40.12], [-3.56, -9.86, 38.69], [-7.9, -7.77, 38.69], [-8.41, -10.22, 37.24], [-8.36, -8.19, 36.83], [-8.44, -6.26, 36.16], [-9.19, -10.88, 35.49], [-9.14, -8.84, 35.08], [-7.29, -9.24, 33.59], [-6.33, -0.38, 33.68], [-9.21, -8.86, 32.31], [-9.2, -10.89, 31.76], [-8.5, -6.24, 31.21], [-8.35, -8.17, 30.7], [-8.44, -10.15, 30.18], [-6.57, -2.62, 43.62], [-2.39, -4.83, 43.58], [-1.78, -2.32, 42.33], [-1.85, -4.37, 41.9], [-4.42, -10.62, 41.16], [-1.01, -1.65, 40.51], [-7.73, -3.67, 40.12], [-2.89, -3.32, 38.69], [-0.55, -1.23, 38.69], [-7.74, -3.68, 37.24], [-1.01, -1.65, 36.83], [-4.43, -10.62, 36.16], [-1.84, -4.34, 35.49], [-1.79, -2.3, 35.08], [-6.61, -2.67, 33.61], [-2.34, -4.76, 33.7], [-1.86, -2.36, 32.29], [-1.82, -4.37, 31.86], [-4.55, -10.62, 31.14], [-1.07, -1.65, 30.69], [-1.42, -3.66, 30.09]], "relaxed_positions_A": [[-6.68, -0.2, 7.01], [-6.68, -2.23, 6.78], [-5.01, -2.74, 7.62], [-5.01, -4.67, 7.82], [-5.01, -1.95, 9.47], [-5.01, -0.02, 9.65], [-6.68, -4.88, 10.5], [-6.68, -2.71, 10.54], [-6.68, -0.0, 12.58], [-6.68, -2.17, 12.65], [-5.01, -2.73, 13.55], [-5.01, -4.68, 13.65], [-5.01, -1.95, 15.33], [-5.01, -0.01, 15.43], [-6.68, -4.9, 16.34], [-6.68, -2.73, 16.4], [-6.68, -0.0, 18.43], [-6.68, -2.17, 18.49], [-5.01, -2.73, 19.4], [-5.01, -4.68, 19.5], [-5.01, -1.95, 21.18], [-5.01, -0.01, 21.28], [-6.68, -4.9, 22.19], [-6.68, -2.73, 22.25], [-6.66, 0.01, 24.29], [-6.65, -2.18, 24.37], [-4.96, -2.73, 25.26], [-4.99, -4.68, 25.4], [-4.76, -1.87, 26.97], [-8.18, -10.82, 27.08], [-6.75, -4.88, 27.94], [-6.51, -1.99, 28.14], [-3.34, -0.2, 7.01], [-3.34, -2.23, 6.78], [-1.67, -2.74, 7.62], [-1.67, -4.67, 7.82], [-1.67, -1.95, 9.47], [-1.67, -0.02, 9.65], [-3.34, -4.88, 10.5], [-3.34, -2.71, 10.54], [-3.34, -0.0, 12.58], [-3.34, -2.17, 12.65], [-1.67, -2.73, 13.55], [-1.67, -4.68, 13.65], [-1.67, -1.95, 15.33], [-1.67, -0.01, 15.43], [-3.34, -4.9, 16.34], [-3.34, -2.73, 16.4], [-3.34, -0.0, 18.43], [-3.34, -2.17, 18.49], [-1.67, -2.73, 19.4], [-1.67, -4.68, 19.5], [-1.67, -1.95, 21.18], [-1.67, -0.01, 21.28], [-3.34, -4.9, 22.19], [-3.34, -2.73, 22.25], [-3.33, -0.03, 24.24], [-3.3, -2.19, 24.32], [-1.65, -2.74, 25.27], [-1.72, -4.68, 25.39], [-1.66, -1.95, 27.01], [-1.68, -0.0, 27.04], [-3.43, -5.01, 28.35], [-3.23, -2.77, 28.19], [-6.68, -5.65, 7.01], [-6.68, -7.68, 6.78], [-5.01, -8.19, 7.62], [-5.01, -10.12, 7.82], [-5.01, -7.4, 9.47], [-5.01, -5.47, 9.65], [-6.68, -10.33, 10.5], [-6.68, -8.16, 10.54], [-6.68, -5.45, 12.58], [-6.68, -7.62, 12.65], [-5.01, -8.18, 13.55], [-5.01, -10.13, 13.65], [-5.01, -7.4, 15.33], [-5.01, -5.46, 15.43], [-6.68, -10.35, 16.34], [-6.68, -8.18, 16.4], [-6.68, -5.45, 18.43], [-6.68, -7.62, 18.49], [-5.01, -8.18, 19.4], [-5.01, -10.13, 19.5], [-5.01, -7.4, 21.18], [-5.01, -5.46, 21.28], [-6.68, -10.35, 22.19], [-6.68, -8.18, 22.25], [-6.7, -5.41, 24.31], [-6.71, -7.57, 24.32], [-5.07, -8.16, 25.24], [-5.03, -10.1, 25.29], [-5.09, -7.43, 27.05], [-5.03, -5.5, 27.15], [-6.54, -10.31, 28.13], [-6.8, -7.94, 28.28], [-3.34, -5.65, 7.01], [-3.34, -7.68, 6.78], [-8.35, -8.19, 7.62], [-8.35, -10.12, 7.82], [-8.35, -7.4, 9.47], [-8.35, -5.47, 9.65], [-3.34, -10.33, 10.5], [-3.34, -8.16, 10.54], [-3.34, -5.45, 12.58], [-3.34, -7.62, 12.65], [-8.35, -8.18, 13.55], [-8.35, -10.13, 13.65], [-8.35, -7.4, 15.33], [-8.35, -5.46, 15.43], [-3.34, -10.35, 16.34], [-3.34, -8.18, 16.4], [-3.34, -5.45, 18.43], [-3.34, -7.62, 18.49], [-8.35, -8.18, 19.4], [-8.35, -10.13, 19.5], [-8.35, -7.4, 21.18], [-8.35, -5.46, 21.28], [-3.34, -10.35, 22.19], [-3.34, -8.18, 22.25], [-3.36, -5.46, 24.27], [-3.39, -7.62, 24.33], [-8.36, -8.15, 25.2], [-8.29, -10.08, 25.3], [-8.47, -7.4, 26.97], [-1.76, -5.48, 27.16], [-3.29, -10.54, 27.85], [-3.41, -8.42, 27.93], [-2.56, -7.0, 43.64], [-5.06, -9.2, 43.6], [-4.46, -6.69, 42.35], [-4.53, -8.74, 41.92], [-3.76, -4.1, 41.18], [-3.69, -6.02, 40.53], [-3.73, -8.04, 40.15], [-5.57, -7.69, 38.71], [-3.23, -5.6, 38.71], [-3.74, -8.05, 37.26], [-3.68, -6.02, 36.85], [-3.77, -4.09, 36.18], [-4.52, -8.71, 35.51], [-4.46, -6.68, 35.1], [-2.65, -7.04, 33.67], [-4.96, -9.13, 33.67], [-4.48, -6.79, 32.25], [-4.51, -8.67, 31.79], [-3.76, -4.14, 31.37], [-3.67, -5.8, 30.21], [-3.55, -7.82, 30.0], [-1.89, -0.46, 43.64], [-4.39, -2.66, 43.6], [-3.79, -0.15, 42.35], [-3.86, -2.2, 41.92], [-6.43, -8.46, 41.18], [-6.36, -10.38, 40.53], [-3.06, -1.5, 40.15], [-4.9, -1.15, 38.71], [-5.9, -9.96, 38.71], [-3.07, -1.51, 37.26], [-6.36, -10.38, 36.85], [-6.44, -8.45, 36.18], [-3.85, -2.17, 35.51], [-3.8, -0.14, 35.1], [-1.98, -0.5, 33.63], [-4.31, -2.59, 33.68], [-3.84, -0.25, 32.23], [-3.98, -2.14, 31.8], [-6.44, -8.6, 31.36], [-6.56, -10.4, 30.05], [-3.04, -1.52, 30.02], [-4.57, -4.82, 43.64], [-7.07, -7.02, 43.6], [-6.47, -4.51, 42.35], [-6.53, -6.56, 41.92], [-5.77, -1.92, 41.18], [-5.69, -3.84, 40.53], [-5.73, -5.86, 40.15], [-7.57, -5.51, 38.71], [-5.23, -3.42, 38.71], [-5.74, -5.87, 37.26], [-5.69, -3.84, 36.85], [-5.77, -1.91, 36.18], [-6.52, -6.53, 35.51], [-6.47, -4.5, 35.1], [-4.69, -4.89, 33.5], [-6.98, -6.96, 33.69], [-6.61, -4.56, 32.21], [-6.51, -6.55, 31.8], [-5.84, -2.0, 31.35], [-6.44, -4.3, 29.61], [-5.55, -5.91, 30.15], [-7.24, -9.18, 43.64], [-6.4, -0.48, 43.6], [-9.14, -8.87, 42.35], [-5.86, -0.02, 41.92], [-8.44, -6.28, 41.18], [-8.37, -8.2, 40.53], [-8.41, -10.22, 40.15], [-3.56, -9.87, 38.71], [-7.9, -7.78, 38.71], [-8.42, -10.23, 37.26], [-8.36, -8.2, 36.85], [-8.45, -6.27, 36.18], [-9.2, -10.89, 35.51], [-9.14, -8.85, 35.1], [-7.31, -9.25, 33.59], [-6.33, -0.41, 33.69], [-9.22, -8.9, 32.3], [-9.21, -10.92, 31.79], [-8.57, -6.24, 31.3], [-8.31, -8.14, 30.7], [-8.4, -10.16, 30.19], [-6.57, -2.64, 43.64], [-2.39, -4.84, 43.6], [-1.79, -2.33, 42.35], [-1.85, -4.38, 41.92], [-4.43, -10.64, 41.18], [-1.02, -1.66, 40.53], [-7.74, -3.68, 40.15], [-2.89, -3.33, 38.71], [-0.55, -1.24, 38.71], [-7.75, -3.69, 37.26], [-1.01, -1.66, 36.85], [-4.44, -10.63, 36.18], [-1.85, -4.35, 35.51], [-1.79, -2.32, 35.1], [-6.62, -2.69, 33.63], [-2.35, -4.77, 33.74], [-1.84, -2.37, 32.3], [-1.83, -4.38, 31.88], [-4.54, -10.62, 31.14], [-1.03, -1.67, 30.71], [-1.41, -3.68, 30.1]], "largest_force_eV_per_A": 0.061}, "notes_on_the_results": {"warnings": ["The Fermi level has reached r²SCAN's own conduction band, whose carriers hold it back, so the barriers are less sure. The edges are read just behind the relaxed atoms.", "A negative barrier's size isn't reliable, since the edges were corrected after the charge had settled, and the k-mesh misses the band's extremum. It means that there is little or no barrier, and that the other is about the gap.", "The joined cell has rearranged, moving an atom of Ti in CaTi₂O₄ by 1.2 Å, and another search could end elsewhere."]}, "run_times": ["structure search with the learned potential PET-MAD and D3 (233 atoms): 802 s on 16 vCPUs (AMD EPYC).", "r²SCAN+rVV10 potentials and edges of a bulk crystal in our DFT code (8 atoms): 4 s on 16 vCPUs (AMD EPYC).", "HSE06 band edges of a bulk crystal in our DFT code (8 atoms): 22 s on 16 vCPUs (AMD EPYC).", "r²SCAN+rVV10 relaxation of a slab in our DFT code, 2 runs (105 to 233 atoms): 677 to 12,007 s each on 16 vCPUs (Intel Xeon).", "r²SCAN+rVV10 single point of a slab in our DFT code (233 atoms): 2,510 s on 60 vCPUs (Intel Xeon).", "r²SCAN+rVV10 relaxation of a slab in our DFT code, 5 runs (105 to 233 atoms): 155 to 2,653 s each on 16 vCPUs (AMD EPYC, Intel Xeon).", "r²SCAN+rVV10 single point of a slab in our DFT code, 3 runs (105 to 128 atoms): 205 to 238 s each on 16 vCPUs (Intel Xeon).", "r²SCAN+rVV10 single point of a slab in our DFT code (105 atoms): 807 s on 16 vCPUs (Intel Xeon).", "r²SCAN+rVV10 single point of a slab in our DFT code, 2 runs (233 atoms): 752 to 800 s each on 60 vCPUs (Intel Xeon)."]}